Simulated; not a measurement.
{"property": "segregation of a dopant, solute or vacancy to a planar fault", "host": "SiC", "host_structure": "zinc-blende", "fault": "intrinsic stacking fault on (1 1 1)", "guest": "O on a site of C, neutral", "series": ["Guests on sites of C at the intrinsic stacking fault on (1 1 1) in zinc-blende SiC"], "definition": "A segregation energy is that of the cell with the guest at a site, less that with it at the reference, 12.9 Å from the fault's middle. A negative one means that the fault binds the guest. The record is for this charge alone, which needn't be the stable one.", "method": "r²SCAN in VASP 6.6.1, with plane waves and PAW, in a fixed periodic cell of 264 sites, in which the faults lie 28 Å apart and the guest 10.7 Å from its images. The learned potential PET-MAD, which knows no charge, relaxed 24 starts, with the guest or its neighbours pushed off each site. r²SCAN relaxed every atom, from each ideal site, and from six pushes of the guest or a neighbour, shaken and without symmetry. It took the PAW files C, Si and O, and our own optimiser moved the atoms. Any Bader charges are critic2's, on VASP's grid, and any moments are within the PAW spheres. The plane waves had a cutoff of 500 eV, with Gaussian smearing of 0.01 eV, and energies are taken to zero width. The k-mesh was 2×2×1, shifted off Γ. Each final structure was run with and without spin, unless it had closed shells and a gap of over 0.4 eV, and the lower state kept. HSE06 and PBEsol repeated the main sites as single points on r²SCAN's structures, at 500 and 500 eV. The structures were scaled by 1.001 for PBEsol, which brings the pure host to that functional's own volume. HSE06 began from r²SCAN's spin, at the one k-point (¼, ¼, ¼) and with a coarser grid for the orbitals, and its energies add r²SCAN's change from those to its own mesh and grid. There is no spin–orbit coupling, and no vibration or temperature. Neighbours are listed out to 2.30 Å, or to 1.22 times the nearest one's distance if that is more. The clean fault's and the perfect crystal's values are from smaller cells, with their own meshes and cutoffs.", "known_errors": "No segregation energy has been checked against a measurement. Wider or longer cells moved ten guests' energies by 0.003 eV (3%) on average, and at most by 0.019. A search with about three times the starts, and harder shakes, changed one of 32 cases drawn at random by over 0.01 eV: an interstitial H, by 0.08. None of those guests had a lone pair. Any checks and tests that are quoted were made in another program, our DFT code, on like cells. On 33 cases in semiconductors, the two programs' segregation energies differed on average by 0.005 eV (2%) in r²SCAN and 0.004 (2%) in HSE06, and at most by 0.04 of 1.5 eV.", "doubts": ["Some of these results are doubtful; see the notes after them."], "segregation_energy_on_the_site_nearest_the_fault's_middle_eV": {"r2SCAN": 0.558, "HSE06": 0.55, "PBEsol": 0.74}, "lowest_site_near_the_fault": {"height_ang": 4.72, "segregation_energy_eV": {"r2SCAN": 0.182, "HSE06": 0.177, "PBEsol": 0.251}}, "relaxation_volume_at_the_reference_from_the_cell's_pressure_r2SCAN_ang3": 0.3, "clean_fault_r2SCAN": {"energy_mJ_per_m2": 17.3, "expansion_along_the_normal_ang": 0.017, "volume_for_each_site_ang3": 10.32}, "perfect_crystal_r2SCAN": {"space_group": "F-43m (216)", "unstrained_cell_to_which_the_indices_refer": {"a_ang": 4.354, "b_ang": 4.354, "c_ang": 4.354, "alpha": 90.0, "beta": 90.0, "gamma": 90.0}, "bulk_modulus_at_fixed_shape_and_sites_GPa": 228, "unstrained_gap_on_its_own_denser_mesh_eV": 1.73}, "structures_r2SCAN": {"about": "The atoms are those nearest the guest, in Å from it, with z along the fault's normal.", "cell_ang": [[9.236, -5.333, 0.0], [0.0, 10.665, 0.0], [0.0, 0.0, 27.668]], "at_a_height_of_-0.32_ang": ["O 0.000 0.000 0.000", "Si 1.574 0.909 0.396", "Si 0.000 -1.819 0.397", "Si -1.576 0.909 0.397", "Si -0.001 0.000 -2.819", "C 1.537 0.887 2.257", "C -1.538 0.887 2.258", "C -0.001 -1.776 2.257", "Si 0.000 -0.001 2.896", "C 1.514 2.641 -0.275", "C 3.044 -0.009 -0.275", "C -1.530 -2.632 -0.275", "C 1.530 -2.633 -0.275", "C -3.045 -0.009 -0.275", "C -1.515 2.641 -0.275", "C 1.595 0.921 -2.807", "C -0.001 -1.843 -2.807", "C -1.597 0.921 -2.807"], "at_the_reference": ["O 0.000 0.000 0.000", "Si 0.000 0.212 -1.868", "Si -1.592 -0.696 0.729", "Si 1.595 -0.700 0.730", "Si -0.004 2.429 0.860", "C -1.540 -2.425 0.085", "C 1.538 -2.427 0.084", "C -0.001 -1.550 -2.425", "C 1.525 1.124 -2.394", "C -1.527 1.123 -2.394", "C -1.521 -0.621 2.580", "C 1.519 -0.621 2.580", "C 3.048 0.255 0.087", "C -3.048 0.254 0.088", "C 1.573 2.941 0.079", "C -1.577 2.942 0.077", "C 0.000 2.040 2.650", "Si -0.001 -3.311 0.715", "Si 1.543 -2.436 -1.801", "Si -1.544 -2.435 -1.801"]}, "notes_on_the_results": {"doubts": ["At some sites the cell has almost no gap, so a level is partly filled, and the guest needn't have the cell's charge.", "The lowest form found isn't the same at every site, so a lower one may have been missed at some."]}, "run_times": ["r²SCAN relaxation of the perfect crystal, in VASP (2 atoms): 102 s on 16 vCPUs (AMD EPYC).", "r²SCAN relaxation of a fault, with single points of it and of the perfect crystal, in VASP (22 atoms): 481 s on 32 vCPUs (AMD EPYC).", "a search of a guest's sites and forms on the learned potential PET-MAD (264 atoms): 128 s on 16 vCPUs (Intel Xeon).", "r²SCAN runs of the wide cell without a guest, in VASP, 2 runs (264 atoms): 750 to 3,918 s each on 32 vCPUs (AMD EPYC, Intel Xeon).", "r²SCAN relaxation and single point of a guest at one site, in VASP, 42 runs (264 atoms): 6,694 to 52,415 s each on 32 vCPUs (AMD EPYC, Intel Xeon).", "HSE06 single points on r²SCAN's structures, in VASP, 4 runs (264 atoms): 1,509 to 11,379 s each on 32 vCPUs (AMD EPYC).", "PBEsol search for the perfect crystal's volume, in VASP (2 atoms): 15 s on 16 vCPUs (AMD EPYC).", "PBEsol single points on r²SCAN's structures, in VASP, 4 runs (264 atoms): 1,133 to 4,730 s each on 32 vCPUs (AMD EPYC, Intel Xeon)."]}